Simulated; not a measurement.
{"series": "Adsorption of EtSH on NHx-ended silicon nitride", "what_changes": "its form and face", "about": "These values are gathered from the members' own records, and the series may have further members that aren't given here. A pair of members is compared in the methods that have both. The methods disagree on it if two put it in opposite orders, each by more than any stated margin, and it's otherwise too close to tell if one is within that margin. Signs are counted likewise. A percentage is null where the mean size is within the margin. Agreement between methods doesn't show that they're right.", "quantities": [{"quantity": "adsorption energy, in eV", "methods_and_checks": ["Plane-wave PAW DFT, with one adsorbate in a periodic slab's cell. A learned potential proposed the poses, r²SCAN+rVV10 relaxed the best, and the other functionals took its lowest structure, which they relaxed again on metals and left as it was elsewhere, so another form may be lower in them. Each value is for the lowest structure found in which the adsorbate stays whole, counted from the clean slab and the free adsorbate, and is negative for binding. A member that reacted in every start, or in effect in its lowest structure, is missing. Reactions weren't searched for and no barrier was calculated, so a member with no remark on a lower product may be only metastable too. Members can also differ in their cell, as each one's coverage shows, and unlike surfaces in their slab's thickness and in how fully they're ended."], "members": [{"member": "β-Si₃N₄(0001) with 6.0 NH₂ and 6.0 NH per nm²", "note": "0.7 per nm²; no bond to the surface; its class is unchecked against measurements", "r²SCAN+rVV10": -0.43, "rev-vdW-DF2": -0.38, "RPBE-D3": -0.43, "HSE06-D3": -0.46, "ωB97M-V": -0.45}, {"member": "β-Si₃N₄(10-10) with 4.5 NH₂ and 4.5 NH per nm²", "note": "0.8 per nm²; hydrogen-bonded; its class is unchecked against measurements", "r²SCAN+rVV10": -0.59, "rev-vdW-DF2": -0.55, "RPBE-D3": -0.62, "HSE06-D3": -0.68, "ωB97M-V": -0.61}, {"member": "amorphous Si₃N₄ with 4.3 NH₂ and 4.3 NH per nm²", "note": "0.9 per nm²; hydrogen-bonded; counted from a metastable form of the clean slab; its class is unchecked against measurements", "r²SCAN+rVV10": -0.67, "rev-vdW-DF2": -0.62, "RPBE-D3": -0.68, "HSE06-D3": -0.76, "ωB97M-V": -0.65}], "agreement": {"margin": 0.05, "all methods": {"on_each_member's_sign": {"agree": 3, "disagree": 0}, "on_each_pair's_order": {"agree": 2, "disagree": 0, "too_close_to_tell": 1}}, "rev-vdW-DF2 against r²SCAN+rVV10": {"on_each_member's_sign": {"agree": 3, "disagree": 0}, "on_each_pair's_order": {"agree": 3, "disagree": 0}, "mean_difference": 0.0467, "mean_absolute_difference_as_percent_of_the_mean_size": 8.3, "mean_absolute_difference_in_changes_between_members_as_percent_of_their_mean_size": 4.2}, "RPBE-D3 against r²SCAN+rVV10": {"on_each_member's_sign": {"agree": 3, "disagree": 0}, "on_each_pair's_order": {"agree": 3, "disagree": 0}, "mean_difference": -0.0133, "mean_absolute_difference_as_percent_of_the_mean_size": 2.4, "mean_absolute_difference_in_changes_between_members_as_percent_of_their_mean_size": 12.5}, "HSE06-D3 against r²SCAN+rVV10": {"on_each_member's_sign": {"agree": 3, "disagree": 0}, "on_each_pair's_order": {"agree": 3, "disagree": 0}, "mean_difference": -0.07, "mean_absolute_difference_as_percent_of_the_mean_size": 12.4, "mean_absolute_difference_in_changes_between_members_as_percent_of_their_mean_size": 25.0}, "ωB97M-V against r²SCAN+rVV10": {"on_each_member's_sign": {"agree": 3, "disagree": 0}, "on_each_pair's_order": {"agree": 2, "disagree": 0, "too_close_to_tell": 1}, "mean_difference": -0.00667, "mean_absolute_difference_as_percent_of_the_mean_size": 3.6, "mean_absolute_difference_in_changes_between_members_as_percent_of_their_mean_size": 16.7}}}]}